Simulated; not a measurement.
{"title": "Ordered monolayers of R–PO(OH)₂ (R = pentafluorophenyl) on bare monoclinic HfO₂(-111)", "method": "Plane-wave PAW DFT in VASP 6.6.1, at 0 K with no vibrations. rev-vdW-DF2 relaxed the structures, and r²SCAN+rVV10, optB88-vdW and BEEF-vdW are single points on those. The three vdW-DFs use VASP's recommended PAW datasets at 500 eV, and r²SCAN+rVV10 harder ones at 600 eV. The single points have real-space projectors, a dipole correction and on a metal a finer mesh of k-points than the relaxations. Smearing is Gaussian, of 0.15 eV on a metal and otherwise 0.03, and energies are extrapolated to none. At each density, rigid molecules with extended chains were packed from random starts, the learned potential PET-MAD-S with D3 relaxed and varied the best of those, and DFT relaxed the lowest few. The free molecule is the lowest of up to four conformers, with its chain extended. A second search on the potential began from the lowest arrangements of the heads and their protons that it had found with ethyl tails.", "known_errors": "This kind of calculation missed our marks against measured monolayers, each of which was compared at its measured density, or else at the one with the lowest energy per molecule. For 33 layers the change of work function was off by 0.5 to 0.6 eV (69 to 87%, by the functional), mostly too negative, which is about as poor as guessing one value. Only 8 of those were measured from a clean face, and there rev-vdW-DF2 was off by 0.4 eV (56%). The tilts of 22 were off by 23° (109%), mostly too large. The thicknesses of 13 were off by 18%, and the densities of 18 by 19%, both mostly too small. The energies are unchecked. A second, harder search of 55 random layers found a packing over 0.1 eV lower for 3 of them, by up to 0.3 eV (16%). It moved their changes of work function, which depend strongly on the packing, by about 0.14 eV (12%) on average, and by up to 1.6 eV. Finer k-points moved 16 layers' energies by at most 0.02 eV (0.3% on average). The layer is a perfect crystal with at most three molecules in its cell, on a flat face. So small a cell can space the heads unevenly, which overstates a layer's crowding. A real layer has disordered chains, domains and pinholes, and may rebuild the face, as thiolates do on Cu, Ag and Au by binding adatoms. The search started from the stated form of the head, with acidic protons free to move, so another form may be lower. No barrier to forming the layer, or to its falling apart, was calculated. The energies leave out the entropy that a gas loses on binding, and any solvent, so they don't by themselves say which density forms. ", "face": {"name": "bare monoclinic HfO₂(-111)", "made": "The slab was cut from the bulk crystal, with 3 trilayers, of which the lowest is held. Its back is bare and relaxed. It keeps the lattice constants of r²SCAN+rVV10, and was relaxed again in each layer's own cell."}, "molecule": {"formula": "C₆H₂F₅O₃P", "smiles": "OP(=O)(O)c1c(F)c(F)c(F)c(F)c1F", "R": "pentafluorophenyl"}, "equation": "R–PO(OH)₂ → RPO₃H* + H*", "notation": "* marks what is on the face, and a negative energy is downhill from the clean face and the gas. The H* is on one of the face's anions. A tilt is from the face's normal, and the thickness runs from the clean face's highest atom to each molecule's highest, both other than H, and is averaged over the cell's molecules. The change of work function is that of the vacuum level over the face, against that under the slab. It leaves out band bending.", "layers": [{"molecules_per_nm²": 3.44, "area_per_molecule_Å²": 29.1, "molecules_in_the_cell": 3, "k_points": "2×2", "energy_of_the_equation_per_molecule_eV": {"rev-vdW-DF2": -3.48, "r²SCAN+rVV10": -3.87, "optB88-vdW": -3.8, "BEEF-vdW": -2.92}, "energy_per_area_in_rev-vdW-DF2_eV_per_nm²": -11.9, "change_of_work_function_eV": {"rev-vdW-DF2": -0.02, "r²SCAN+rVV10": -0.01, "optB88-vdW": 0.0, "BEEF-vdW": 0.1}, "tilt_of_each_tail_degrees": [19, 30, 24], "thickness_Å": 7.1, "each_molecule's_bonds_to_the_face_Å": ["O–Hf 2.17, O–Hf 2.33", "O–Hf 2.18, O–Hf 2.19", "O–Hf 2.17, O–Hf 2.19"], "packings_relaxed_with_the_potential": 478, "DFT's_other_packings_above_it_eV_per_molecule": [0.01, 0.09, 0.12]}, {"molecules_per_nm²": 2.29, "area_per_molecule_Å²": 43.7, "molecules_in_the_cell": 1, "k_points": "3×3", "energy_of_the_equation_per_molecule_eV": {"rev-vdW-DF2": -3.93, "r²SCAN+rVV10": -4.4, "optB88-vdW": -4.15, "BEEF-vdW": -3.34}, "energy_per_area_in_rev-vdW-DF2_eV_per_nm²": -9.0, "change_of_work_function_eV": {"rev-vdW-DF2": -0.08, "r²SCAN+rVV10": -0.05, "optB88-vdW": -0.06, "BEEF-vdW": 0.06}, "tilt_of_each_tail_degrees": [14], "thickness_Å": 7.2, "each_molecule's_bonds_to_the_face_Å": ["O–Hf 2.12, O–Hf 2.15, O–Hf 2.22"], "packings_relaxed_with_the_potential": 213, "DFT's_other_packings_above_it_eV_per_molecule": [0.04, 0.08], "notes_on_the_results": {"doubts": ["Protons moved as it relaxed. In each cell the molecules have given 2 to the face, where by the equation they give 1. The values are of the relaxed structure."]}}], "between_the_densities": {"molecules_per_nm²_with_the_lowest_energy_per_molecule": {"rev-vdW-DF2": 2.29, "r²SCAN+rVV10": 2.29, "optB88-vdW": 2.29, "BEEF-vdW": 2.29}, "one_density_is_within_0.05_eV_of_the_lowest_in_every_method": true, "energy_of_each_added_molecule_eV": {"from 2.29 to 3.44 per nm²": {"rev-vdW-DF2": -2.6, "r²SCAN+rVV10": -2.8, "optB88-vdW": -3.1, "BEEF-vdW": -2.1}}, "note": "An added molecule's energy is a small difference between two layers, which magnifies their errors several times."}, "structure_of_one_layer": {"molecules_per_nm²": 3.44, "cell_Å": [[-11.87, 0.0, 0.0], [-0.66, -7.355, 0.0], [0.0, 0.0, 36.0]], "atoms_Å": ["O -10.21 -0.50 1.00 held", "O -1.94 -6.94 1.45 held", "O -1.88 -3.18 1.55 held", "Hf -8.69 -1.37 1.90 held", "O -4.37 -6.73 1.95 held", "Hf -2.47 -1.12 2.16 held", "Hf -6.28 -7.26 2.45 held", "O -4.49 -1.69 2.14 held", "Hf -5.69 -3.36 2.42 held", "O -0.44 -1.58 2.94 held", "O -6.84 -1.47 3.15 held", "O -9.62 -0.62 3.49 held", "O -2.54 -0.78 4.13", "O -5.89 -7.19 4.50", "O -6.03 -3.41 4.75", "Hf -0.79 -1.65 5.05", "O -2.05 -3.26 5.23", "Hf -6.55 -1.42 5.27", "Hf -9.61 -0.17 5.47", "O -8.48 -1.99 5.56", "Hf -4.14 -7.25 5.76", "O -4.46 -1.86 6.04", "O -5.32 -5.45 6.29", "O -1.78 -0.80 6.62", "O -6.48 -0.95 7.30", "O -9.27 -0.10 7.63", "O -3.77 0.09 7.91", "Hf -4.82 -2.00 8.11", "O -6.07 -3.55 8.42", "Hf -4.98 -5.35 8.50", "Hf -1.74 -0.46 8.65", "O -0.57 -2.21 8.71", "Hf -7.56 -0.16 8.87", "O -8.49 -2.13 9.03", "O -3.05 -2.03 9.07", "O -5.78 -1.21 9.86", "O -4.61 -4.18 1.00 held", "O -7.55 -3.26 1.45 held", "O -8.15 -6.86 1.55 held", "Hf -3.09 -5.05 1.90 held", "O -9.97 -3.05 1.95 held", "Hf -8.74 -4.80 2.16 held", "Hf -11.89 -3.58 2.45 held", "O -10.76 -5.37 2.14 held", "Hf -11.95 -7.04 2.42 held", "O -6.70 -5.26 2.94 held", "O -1.23 -5.15 3.15 held", "O -4.02 -4.29 3.49 held", "O -8.80 -4.45 4.13", "O -11.50 -3.50 4.51", "O -12.30 -7.08 4.74", "Hf -7.05 -5.33 5.06", "O -8.32 -6.93 5.20", "Hf -0.94 -5.09 5.30", "Hf -4.00 -3.88 5.49", "O -2.88 -5.69 5.54", "Hf -9.75 -3.57 5.76", "O -10.75 -5.52 6.05", "O -10.90 -1.74 6.28", "O -8.05 -4.49 6.64", "O -0.92 -4.66 7.35", "O -3.67 -3.91 7.65", "O -10.13 -3.66 7.86", "Hf -11.06 -5.62 8.18", "O -12.33 -7.20 8.39", "Hf -10.50 -1.65 8.44", "Hf -8.08 -4.13 8.66", "O -6.88 -5.97 8.76", "Hf -1.87 -3.75 8.92", "O -2.90 -5.71 9.39", "O -9.31 -5.68 9.27", "O -12.07 -4.77 9.80", "O -5.08 -5.09 10.65", "P -6.32 -4.98 11.54", "O -7.40 -4.09 10.89", "O -6.82 -6.38 12.01", "C -5.90 -4.32 13.18", "C -6.94 -4.14 14.10", "F -8.22 -4.44 13.74", "C -6.74 -3.72 15.40", "F -7.78 -3.54 16.24", "C -5.44 -3.50 15.85", "F -5.21 -3.09 17.11", "C -4.37 -3.73 14.99", "F -3.11 -3.57 15.44", "C -4.60 -4.14 13.68", "F -3.52 -4.41 12.92", "H -11.86 -4.66 10.74", "O -9.02 -2.47 12.10", "P -9.31 -1.05 11.54", "O -8.05 -0.36 10.99", "O -10.46 -1.04 10.54", "C -9.72 -0.15 13.06", "C -8.83 -0.25 14.14", "F -7.70 -0.99 14.05", "C -9.05 0.41 15.35", "F -8.18 0.29 16.36", "C -10.19 1.20 15.50", "F -10.44 1.82 16.66", "C -11.08 1.34 14.43", "F -12.19 2.09 14.58", "C -10.82 0.69 13.23", "F -11.70 0.90 12.22", "H -4.44 -1.30 11.13", "O -1.93 -3.20 11.04", "P -2.32 -1.82 11.57", "O -1.79 -0.59 10.81", "O -3.87 -1.70 11.85", "C -1.64 -1.68 13.25", "C -2.16 -0.77 14.17", "F -3.19 0.04 13.85", "C -1.63 -0.62 15.46", "F -2.17 0.26 16.32", "C -0.53 -1.38 15.84", "F 0.01 -1.23 17.06", "C 0.04 -2.28 14.93", "F 1.13 -2.98 15.28", "C -0.52 -2.42 13.66", "F 0.10 -3.30 12.83", "H -8.39 -3.10 11.62", "H -6.23 -1.94 10.35", "H -2.94 -5.85 10.37", "H -6.96 0.49 11.62"]}, "run_times": ["rev-vdW-DF2 relaxation of a molecule in VASP, with the learned potential PET-MAD-S choosing the steps, 3 runs (17 atoms): 539 to 805 s each on 32 vCPUs (AMD EPYC).", "single points of a molecule in VASP, in rev-vdW-DF2, optB88-vdW, BEEF-vdW (17 atoms): 425 s on 32 vCPUs (AMD EPYC).", "single points of a molecule in VASP, in r²SCAN+rVV10 (17 atoms): 292 s on 32 vCPUs (AMD EPYC).", "search over packings with the learned potential PET-MAD-S and D3, 10 runs (111 to 123 atoms): 924 to 2,104 s each on 32 vCPUs (AMD EPYC, Intel Xeon).", "rev-vdW-DF2 relaxation in VASP, with the learned potential PET-MAD-S choosing the steps, 10 runs (53 to 123 atoms): 400 to 2,827 s each on 32 vCPUs (AMD EPYC, Intel Xeon).", "single points in VASP, in rev-vdW-DF2, optB88-vdW, BEEF-vdW, 3 runs (53 to 123 atoms): 499 to 1,004 s each on 32 vCPUs (AMD EPYC, Intel Xeon).", "single points in VASP, in r²SCAN+rVV10, 4 runs (36 to 123 atoms): 665 to 3,957 s each on 32 vCPUs (AMD EPYC, Intel Xeon).", "single points in VASP, in rev-vdW-DF2, with spin, 2 runs (53 to 123 atoms): 356 to 769 s each on 32 vCPUs (AMD EPYC).", "search over packings with the learned potential PET-MAD-S and D3, 10 runs (49 to 53 atoms): 278 to 405 s each on 16 vCPUs (AMD EPYC).", "rev-vdW-DF2 relaxation in VASP, with the learned potential PET-MAD-S choosing the steps, 2 runs (36 atoms): 776 to 818 s each on 16 vCPUs (AMD EPYC, Intel Xeon).", "single points in VASP, in rev-vdW-DF2, optB88-vdW, BEEF-vdW (36 atoms): 701 s on 16 vCPUs (AMD EPYC)."]}